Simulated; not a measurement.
{"material": "Fm-3m LaTe(100) on P6₃mc CdSe(11-20)", "family": "metals on semiconductors and insulators", "design": {"substrate": "CdSe", "film": "LaTe", "fit": 1}, "method": "One abrupt interface between two stoichiometric slabs in vacuum, at 0 K, with the film strained to the substrate. Indices are on the axes of each space group's standard setting. Each crystal was relaxed beforehand in r²SCAN+rVV10 in VASP. The learned potential PET-MAD ranked its faces and endings, and with D3 chose the arrangement, and but for magnetic metals and some other magnets set the film's thinning and inner displacements and each slab's far face, which DFT holds as they are. r²SCAN+rVV10 in our DFT code (PAW, 480 eV, dipole correction) relaxed up to 6 Å on each side of the interface, and the same atoms of each slab alone, for up to three pairs of endings. The values are those of the pair with the highest work of separation less the cost of its two cuts, which is the potential's less what the bare slabs gain in DFT. Band edges are those of the unstrained bulk crystals in HSE06, plus any spin–orbit shift from r²SCAN in VASP, lined up by the atoms' potentials in each slab's middle, and followed to the interface along any field there.", "check_against_measurements": {"summary": "The barriers were compared with published measurements on 249 pairs, whatever face was measured and with a pair's two barriers related by its measured gap, and were 0.45 eV off for electrons and 0.53 for holes (root mean square), with the largest misses on wide gaps. Their differences between two substrates under one metal beat predicting none, though for electrons only narrowly without the gaps of over 5 eV, but those between two metals on one substrate didn't: they were 0.44 eV off against 0.38, though 70% of those measured at 0.2 eV or more had the right sign. The works were compared with those of 62 pairs, mostly from liquid drops on ceramics or glass and then raised by 28% (the median by which the solid metals' calculated surface energies exceed their liquids' measured surface tensions), and were 0.76 J/m² too high on average, most of all on nitrides, SiC and diamond, and their differences were worse than predicting none (1.04 against 0.54 J/m²). The dipole is unchecked. Where two metals' barriers were calculated to differ by 0.65 eV or more, the measured difference was typically a third of that, so a ranking of metals is the calculation's, and may not hold in real contacts. The 25 electron barriers that were calculated at 0.6 eV or less, with 1.5 eV or more for holes, were 0.5 eV too low on average. About a fifth of the library was added after this comparison: most of its magnets, ordered alloys and semimetals, every crystal of over 24 atoms, and those with Pr, Nd or a noble gas. Eleven electron barriers with those metals, seven of them Cr's, were then 0.77 eV off, or 0.43 without Cr on BN, which was 2.2 eV too low. Three more were stopped unfinished.", "properties": {"electron barrier": {"bar": "missed, with an error in a change of substrate of 0.63 eV, against a bar of 0.40 and 1.31 for predicting no change", "least_change_taken_as_resolved": "0.65 eV"}, "hole barrier": {"bar": "missed, with an error in a change of substrate of 0.80 eV, against a bar of 0.40 and 1.71 for predicting no change", "least_change_taken_as_resolved": "0.8 eV"}}, "failed": {"a barrier's change between two metals on one substrate": "an error of 0.44 eV, against a bar of 0.40 and 0.38 for predicting no change", "work of separation": "an error in a change of 1.04 J/m², against a bar of 0.45 and 0.54 for predicting no change"}}, "known_limit": "Against measurements of liquid metals on crystals with a gap, this method's works of separation did worse than predicting no change. They are those of ideal, clean faces, and can be many times the measured ones, above all on diamond, SiC and nitrides.", "warnings": ["Nothing tests whether the two crystals would react, or whether this interface could be grown. Other faces, endings or oxygen contents can give very different values."], "caution": "Some of these results are doubtful; see the notes after them.", "substrate": {"formula": "CdSe", "space_group": "P6_3mc", "lattice_lengths_A": [4.328, 4.328, 7.049], "face": "(11-20)", "cells_in_the_ending": 1, "outer_planes_before_relaxing": "Cd₂Se₂, Cd₂Se₂ at 2.2 Å", "hse06_gap_eV": 1.46, "r2scan_rvv10_gap_without_spin_orbit_coupling_eV": 1.08, "spin_orbit_coupling_included": true, "bare_ionisation_energy_eV": 6.15, "bare_electron_affinity_eV": 4.69}, "film": {"formula": "LaTe", "space_group": "Fm-3m", "lattice_lengths_A": [6.466, 6.466, 6.466], "face": "(100)", "cells_in_the_ending": 1, "outer_planes_before_relaxing": "LaTe, LaTe at 3.2 Å", "note": "The lattice lengths are the unstrained crystal's, and the bare levels the strained film's.", "bare_work_function_eV": 2.77}, "fit": "5 cells of LaTe(100) on 2 of CdSe(11-20), with [031] along [1-101], in 105.7 Å² and 128 atoms; the film is strained by +3.7% and −2.5% in the plane and +0.1% along its normal", "values": {"electron_barrier_eV": -0.32, "hole_barrier_eV": 1.78, "work_of_separation_J_per_m2": 0.9, "shortest_distance_across_A": 2.92, "interface_dipole_eV": -1.6}, "standard_errors": {"electron_barrier_eV": 0.32, "hole_barrier_eV": 0.32, "interface_dipole_eV": 0.32}, "definitions": {"electron_barrier_eV": "The substrate's conduction edge less the Fermi level.", "hole_barrier_eV": "The Fermi level less the substrate's valence edge.", "work_of_separation_J_per_m2": "The energy to part the interface into two relaxed slabs, with the film still strained.", "shortest_distance_across_A": "The shortest distance between an atom of the substrate and one of the film.", "interface_dipole_eV": "How far joining raises the film's levels against the substrate's, from where a common vacuum level puts them.", "standard_errors": "Rough allowances for tied endings, a field in a slab, charge in r²SCAN's bands or a semimetal's gap on the k-mesh. They aren't statistical, and leave out the method's own error."}, "search": ["the learned potential PET-MAD, with D3's dispersion, relaxed 32 placings, and has a work of separation of 0.87 J/m² for this one", "CdSe ends, before relaxing and in one cell of its face, in Cd₂Se₂, Cd₂Se₂ at 2.2 Å", "LaTe ends, before relaxing and in one cell of its face, in LaTe, LaTe at 3.2 Å"], "other_endings": [], "bonding": "shortest distance across 2.92 Å (La–Se, the film's atom first); contacts within 1.17 times their covalent radii and 0.7 Å of both atoms' shortest: La–Se 7.6 per nm² at 2.92–3.62 Å, Te–Cd 0.9 per nm² at 3.05 Å, La–Cd 5.7 per nm² at 3.16–3.41 Å", "structure": {"cell_A": [[7.049, 7.497, 0.0], [-7.049, 7.497, 0.0], [0.0, 0.0, 48.0]], "symbols": "Cd Cd Se Se Cd Cd Se Se Cd Cd Se Se Cd Cd Se Se Cd Cd Se Se Cd Cd Se Se Cd Cd Se Se Cd Cd Se Se Cd Cd Se Se Cd Cd Se Se Cd Cd Se Se Cd Cd Se Se Cd Cd Se Se Cd Cd Se Se Cd Cd Se Se Cd Cd Se Se Cd Cd Se Se Cd Cd Se Se Cd Cd Se Se Cd Cd Se Se Cd Cd Se Se Cd Cd Se Se La Te La Te La Te La Te La Te La Te La Te La Te La Te La Te La Te La Te La Te La Te La Te La Te La Te La Te La Te La Te", "substrate_atoms": 88, "positions_from_the_learned_potential_A": [[-0.38, 12.06, 7.32], [-3.91, 10.42, 7.33], [4.26, 5.13, 6.63], [0.74, 2.36, 6.63], [-0.02, 8.74, 8.87], [3.5, 6.25, 8.87], [-2.7, 8.77, 8.97], [0.82, 6.22, 8.96], [-0.03, 12.48, 11.15], [-3.56, 10.01, 11.15], [4.36, 5.01, 11.08], [0.84, 2.48, 11.08], [-0.0, 8.75, 13.27], [3.52, 6.25, 13.27], [-2.65, 8.75, 13.27], [0.87, 6.25, 13.27], [-0.0, 12.5, 15.43], [-3.53, 10.0, 15.43], [4.39, 5.0, 15.43], [0.87, 2.5, 15.43], [-0.0, 8.75, 17.59], [3.52, 6.25, 17.59], [-2.65, 8.75, 17.59], [0.87, 6.25, 17.59], [-0.0, 12.5, 19.76], [-3.53, 10.0, 19.76], [4.39, 5.0, 19.76], [0.87, 2.5, 19.76], [-0.0, 8.75, 21.92], [3.52, 6.25, 21.92], [-2.65, 8.75, 21.92], [0.87, 6.25, 21.92], [-0.06, 12.47, 24.01], [-3.59, 10.02, 24.0], [4.35, 5.02, 24.15], [0.81, 2.53, 24.14], [0.09, 8.79, 26.21], [3.46, 6.22, 26.3], [-2.57, 8.64, 26.06], [0.83, 6.27, 26.22], [0.32, 13.05, 28.49], [-3.92, 9.92, 27.76], [3.97, 4.73, 28.61], [0.75, 2.24, 28.68], [-0.38, 4.56, 7.32], [3.14, 10.42, 7.33], [-2.79, 5.13, 6.63], [0.74, 9.86, 6.63], [-0.02, 1.24, 8.87], [-3.55, 6.25, 8.87], [4.35, 8.77, 8.97], [0.82, 13.71, 8.96], [-0.03, 4.98, 11.15], [3.49, 10.01, 11.15], [-2.69, 5.01, 11.08], [0.84, 9.98, 11.08], [-0.0, 1.25, 13.27], [-3.53, 6.25, 13.27], [4.39, 8.75, 13.27], [0.87, 13.74, 13.27], [-0.0, 5.0, 15.43], [3.52, 10.0, 15.43], [-2.65, 5.0, 15.43], [0.87, 10.0, 15.43], [-0.0, 1.25, 17.59], [-3.53, 6.25, 17.59], [4.39, 8.75, 17.59], [0.87, 13.74, 17.59], [-0.0, 5.0, 19.76], [3.52, 10.0, 19.76], [-2.65, 5.0, 19.76], [0.87, 10.0, 19.76], [-0.0, 1.25, 21.92], [-3.53, 6.25, 21.92], [4.39, 8.75, 21.92], [0.87, 13.74, 21.92], [-0.03, 5.03, 24.05], [3.55, 9.9, 24.13], [-2.66, 4.91, 24.06], [0.9, 10.02, 24.07], [-0.15, 1.36, 26.28], [-3.62, 6.22, 26.09], [4.21, 8.83, 26.54], [0.82, 13.89, 26.04], [0.03, 5.37, 28.61], [5.17, 7.34, 29.05], [-2.84, 5.24, 28.45], [0.67, 10.28, 28.36], [2.06, 12.19, 40.97], [-6.4, 7.69, 41.37], [-6.4, 7.71, 38.04], [2.06, 12.21, 37.9], [2.06, 12.19, 34.77], [-6.39, 7.72, 34.64], [-6.55, 7.79, 31.07], [2.08, 12.31, 31.6], [-0.76, 3.2, 40.97], [-2.17, 6.2, 41.37], [-2.17, 6.21, 38.04], [-0.76, 3.21, 37.9], [-0.79, 3.2, 34.78], [-2.16, 6.22, 34.64], [-1.96, 6.18, 31.12], [-1.02, 3.15, 31.64], [0.65, 7.7, 40.97], [-0.76, 10.69, 41.37], [-0.76, 10.71, 38.04], [0.65, 7.71, 37.9], [0.67, 7.72, 34.71], [-0.75, 10.69, 34.67], [-0.74, 10.84, 30.85], [0.84, 7.85, 31.52], [4.88, 6.2, 40.97], [3.47, 9.19, 41.37], [3.47, 9.21, 38.04], [4.88, 6.21, 37.9], [4.87, 6.23, 34.83], [3.46, 9.21, 34.76], [3.43, 10.09, 29.35], [4.87, 6.03, 31.82], [-3.58, 9.2, 40.97], [2.06, 4.7, 41.37], [2.06, 4.71, 38.04], [-3.58, 9.21, 37.9], [-3.57, 9.2, 34.75], [2.05, 4.68, 34.62], [2.03, 4.62, 30.96], [-3.51, 9.13, 31.47]], "relaxed_positions_A": [[-0.38, 12.06, 7.32], [-3.91, 10.42, 7.33], [4.26, 5.13, 6.63], [0.74, 2.36, 6.63], [-0.02, 8.74, 8.87], [3.5, 6.25, 8.87], [-2.7, 8.77, 8.97], [0.82, 6.22, 8.96], [-0.03, 12.48, 11.15], [-3.56, 10.01, 11.15], [4.36, 5.01, 11.08], [0.84, 2.48, 11.08], [-0.0, 8.75, 13.27], [3.52, 6.25, 13.27], [-2.65, 8.75, 13.27], [0.87, 6.25, 13.27], [-0.0, 12.5, 15.43], [-3.53, 10.0, 15.43], [4.39, 5.0, 15.43], [0.87, 2.5, 15.43], [-0.0, 8.75, 17.59], [3.52, 6.25, 17.59], [-2.65, 8.75, 17.59], [0.87, 6.25, 17.59], [-0.0, 12.5, 19.76], [-3.53, 10.0, 19.76], [4.39, 5.0, 19.76], [0.87, 2.5, 19.76], [-0.0, 8.75, 21.92], [3.52, 6.25, 21.92], [-2.65, 8.75, 21.92], [0.87, 6.25, 21.92], [-0.06, 12.46, 24.04], [-3.6, 10.02, 24.03], [4.34, 5.02, 24.13], [0.81, 2.52, 24.12], [0.1, 8.8, 26.26], [3.42, 6.22, 26.31], [-2.56, 8.65, 26.06], [0.79, 6.26, 26.26], [0.34, 13.07, 28.54], [-3.87, 9.88, 27.85], [3.94, 4.76, 28.57], [0.77, 2.21, 28.63], [-0.38, 4.56, 7.32], [3.14, 10.42, 7.33], [-2.79, 5.13, 6.63], [0.74, 9.86, 6.63], [-0.02, 1.24, 8.87], [-3.55, 6.25, 8.87], [4.35, 8.77, 8.97], [0.82, 13.71, 8.96], [-0.03, 4.98, 11.15], [3.49, 10.01, 11.15], [-2.69, 5.01, 11.08], [0.84, 9.98, 11.08], [-0.0, 1.25, 13.27], [-3.53, 6.25, 13.27], [4.39, 8.75, 13.27], [0.87, 13.74, 13.27], [-0.0, 5.0, 15.43], [3.52, 10.0, 15.43], [-2.65, 5.0, 15.43], [0.87, 10.0, 15.43], [-0.0, 1.25, 17.59], [-3.53, 6.25, 17.59], [4.39, 8.75, 17.59], [0.87, 13.74, 17.59], [-0.0, 5.0, 19.76], [3.52, 10.0, 19.76], [-2.65, 5.0, 19.76], [0.87, 10.0, 19.76], [-0.0, 1.25, 21.92], [-3.53, 6.25, 21.92], [4.39, 8.75, 21.92], [0.87, 13.74, 21.92], [-0.02, 5.04, 24.08], [3.53, 9.91, 24.14], [-2.66, 4.92, 24.04], [0.88, 10.01, 24.06], [-0.18, 1.33, 26.29], [-3.6, 6.22, 26.1], [4.19, 8.82, 26.49], [0.83, 13.88, 26.05], [0.01, 5.24, 28.64], [5.17, 7.31, 29.06], [-2.79, 5.25, 28.43], [0.7, 10.32, 28.34], [2.09, 12.18, 40.95], [-6.37, 7.68, 41.35], [-6.37, 7.69, 38.02], [2.09, 12.19, 37.88], [2.09, 12.2, 34.74], [-6.36, 7.73, 34.6], [-6.55, 7.8, 31.09], [2.12, 12.33, 31.56], [-0.73, 3.18, 40.95], [-2.14, 6.18, 41.35], [-2.14, 6.19, 38.02], [-0.73, 3.2, 37.88], [-0.76, 3.22, 34.73], [-2.14, 6.24, 34.6], [-1.94, 6.2, 31.15], [-1.02, 3.16, 31.6], [0.68, 7.68, 40.95], [-0.73, 10.68, 41.35], [-0.73, 10.69, 38.02], [0.68, 7.69, 37.88], [0.71, 7.72, 34.65], [-0.72, 10.7, 34.59], [-0.67, 10.84, 30.92], [0.89, 7.85, 31.44], [4.91, 6.18, 40.95], [3.5, 9.18, 41.35], [3.5, 9.19, 38.02], [4.91, 6.19, 37.88], [4.9, 6.24, 34.82], [3.49, 9.22, 34.73], [3.46, 10.09, 29.34], [4.88, 6.02, 31.81], [-3.55, 9.18, 40.95], [2.09, 4.68, 41.35], [2.09, 4.69, 38.02], [-3.55, 9.19, 37.88], [-3.54, 9.22, 34.7], [2.08, 4.7, 34.57], [2.04, 4.63, 31.0], [-3.48, 9.14, 31.37]], "largest_force_eV_per_A": 0.027}, "notes_on_the_results": {"warnings": ["The Fermi level has reached r²SCAN's own conduction band, whose carriers hold it back, so the barriers are less sure. The edges are read just behind the relaxed atoms.", "A negative barrier's size isn't reliable, since the edges were corrected after the charge had settled, and the k-mesh misses the band's extremum. It means that there is little or no barrier, and that the other is about the gap.", "The joined cell has rearranged, moving an atom of Cd in CdSe by 3.2 Å and an atom of La in LaTe by 2.3 Å, and another search could end elsewhere."]}, "run_times": ["structure search with the learned potential PET-MAD and D3 (128 atoms): 272 s on 16 vCPUs (AMD EPYC).", "r²SCAN+rVV10 potentials and edges of a bulk crystal in our DFT code (4 atoms): 6 s on 16 vCPUs (AMD EPYC).", "HSE06 band edges of a bulk crystal in our DFT code (4 atoms): 26 s on 16 vCPUs (Intel Xeon).", "r²SCAN+rVV10 relaxation of a slab in our DFT code, 3 runs (40 to 128 atoms): 57 to 278 s each on 16 vCPUs (AMD EPYC, Intel Xeon).", "r²SCAN+rVV10 single point of a slab in our DFT code (128 atoms): 305 s on 60 vCPUs (AMD EPYC).", "r²SCAN+rVV10 single point of a slab in our DFT code, 2 runs (40 to 88 atoms): 49 to 282 s each on 16 vCPUs (AMD EPYC)."]}